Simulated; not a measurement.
{"material": "P6₃/mmc Ti₂AlC(0001) on I4/mcm RbN₃(001)", "family": "metals on semiconductors and insulators", "design": {"substrate": "RbN3", "film": "Ti2AlC", "fit": 1}, "method": "One abrupt interface between two stoichiometric slabs in vacuum, at 0 K, with the film strained to the substrate. Indices are on the axes of each space group's standard setting. Each crystal was relaxed beforehand in r²SCAN+rVV10 in VASP. The learned potential PET-MAD ranked its faces and endings, and with D3 chose the arrangement, and but for magnetic metals and some other magnets set the film's thinning and inner displacements and each slab's far face, which DFT holds as they are. r²SCAN+rVV10 in our DFT code (PAW, 480 eV, dipole correction) relaxed up to 6 Å on each side of the interface, and the same atoms of each slab alone, for up to three pairs of endings. The values are those of the pair with the highest work of separation less the cost of its two cuts, which is the potential's less what the bare slabs gain in DFT. Band edges are those of the unstrained bulk crystals in HSE06, plus any spin–orbit shift from r²SCAN in VASP, lined up by the atoms' potentials in each slab's middle, and followed to the interface along any field there.", "check_against_measurements": {"summary": "The barriers were compared with published measurements on 249 pairs, whatever face was measured and with a pair's two barriers related by its measured gap, and were 0.45 eV off for electrons and 0.53 for holes (root mean square), with the largest misses on wide gaps. Their differences between two substrates under one metal beat predicting none, though for electrons only narrowly without the gaps of over 5 eV, but those between two metals on one substrate didn't: they were 0.44 eV off against 0.38, though 70% of those measured at 0.2 eV or more had the right sign. The works were compared with those of 62 pairs, mostly from liquid drops on ceramics or glass and then raised by 28% (the median by which the solid metals' calculated surface energies exceed their liquids' measured surface tensions), and were 0.76 J/m² too high on average, most of all on nitrides, SiC and diamond, and their differences were worse than predicting none (1.04 against 0.54 J/m²). The dipole is unchecked. Where two metals' barriers were calculated to differ by 0.65 eV or more, the measured difference was typically a third of that, so a ranking of metals is the calculation's, and may not hold in real contacts. The 25 electron barriers that were calculated at 0.6 eV or less, with 1.5 eV or more for holes, were 0.5 eV too low on average. About a fifth of the library was added after this comparison: most of its magnets, ordered alloys and semimetals, every crystal of over 24 atoms, and those with Pr, Nd or a noble gas. Eleven electron barriers with those metals, seven of them Cr's, were then 0.77 eV off, or 0.43 without Cr on BN, which was 2.2 eV too low. Three more were stopped unfinished.", "properties": {"electron barrier": {"bar": "missed, with an error in a change of substrate of 0.63 eV, against a bar of 0.40 and 1.31 for predicting no change", "least_change_taken_as_resolved": "0.65 eV"}, "hole barrier": {"bar": "missed, with an error in a change of substrate of 0.80 eV, against a bar of 0.40 and 1.71 for predicting no change", "least_change_taken_as_resolved": "0.8 eV"}}, "failed": {"a barrier's change between two metals on one substrate": "an error of 0.44 eV, against a bar of 0.40 and 0.38 for predicting no change", "work of separation": "an error in a change of 1.04 J/m², against a bar of 0.45 and 0.54 for predicting no change"}}, "known_limit": "Against measurements of liquid metals on crystals with a gap, this method's works of separation did worse than predicting no change. They are those of ideal, clean faces, and can be many times the measured ones, above all on diamond, SiC and nitrides.", "warnings": ["Nothing tests how far the two crystals would react in time, or whether this interface could be grown. Other faces, endings or oxygen contents can give very different values."], "caution": "Some of these results are doubtful; see the notes after them.", "substrate": {"formula": "RbN3", "space_group": "I4/mcm", "lattice_lengths_A": [6.255, 6.255, 7.357], "face": "(001)", "cells_in_the_ending": 1, "outer_planes_before_relaxing": "N₃, Rb₂ at 1.8 Å (the cut goes through a plane of N₆, and leaves it partly filled, with N₃)", "on_the_relaxed_bare_face": "each element's outermost atom lies at a depth of 0.0 Å for N and 3.1 Å for Rb", "hse06_gap_eV": 5.56, "r2scan_rvv10_gap_without_spin_orbit_coupling_eV": 4.67, "spin_orbit_coupling_included": true, "bare_ionisation_energy_eV": 6.48, "bare_electron_affinity_eV": 0.92}, "film": {"formula": "Ti2AlC", "space_group": "P6_3/mmc", "lattice_lengths_A": [3.052, 3.052, 13.682], "face": "(0001)", "cells_in_the_ending": 1, "outer_planes_before_relaxing": "Ti, C at 1.1 Å, Ti at 2.3 Å", "on_the_relaxed_bare_face": "each element's outermost atom lies at a depth of 0.0 Å for Ti, 1.1 Å for C and 4.6 Å for Al", "note": "The lattice lengths are the unstrained crystal's, and the bare levels the strained film's.", "bare_work_function_eV": 4.8}, "fit": "15 cells of Ti₂AlC(0001) on 3 of RbN₃(001), with [11-20] along [1-10], in 117.4 Å² and 240 atoms; the film is strained by +0.4% and −3.4% in the plane and +0.9% along its normal", "values": {"electron_barrier_eV": 2.73, "hole_barrier_eV": 2.83, "work_of_separation_J_per_m2": 2.66, "shortest_distance_across_A": 1.91, "interface_dipole_eV": 1.15}, "standard_errors": {}, "definitions": {"electron_barrier_eV": "The substrate's conduction edge less the Fermi level.", "hole_barrier_eV": "The Fermi level less the substrate's valence edge.", "work_of_separation_J_per_m2": "The energy to part the interface into two relaxed slabs, with the film still strained.", "shortest_distance_across_A": "The shortest distance between an atom of the substrate and one of the film.", "interface_dipole_eV": "How far joining raises the film's levels against the substrate's, from where a common vacuum level puts them."}, "search": ["the learned potential PET-MAD, with D3's dispersion, relaxed 32 placings of 4 pairs of endings, and has a work of separation of 2.58 J/m² for this one", "RbN₃ ends, before relaxing and in one cell of its face, in N₃, Rb₂ at 1.8 Å (the cut goes through a plane of N₆, and leaves it partly filled, with N₃)", "Ti₂AlC ends, before relaxing and in one cell of its face, in Ti, C at 1.1 Å, Ti at 2.3 Å"], "other_endings": [], "bonding": "shortest distance across 1.91 Å (Ti–N, the film's atom first); contacts within 1.17 times their covalent radii and 0.7 Å of both atoms' shortest: Ti–N 20.4 per nm² at 1.91–2.63 Å, Ti–Rb 0.9 per nm² at 3.97 Å", "structure": {"cell_A": [[6.255, 6.255, 0.0], [-12.51, 6.255, 0.0], [0.0, 0.0, 44.8]], "symbols": "N N N Rb Rb N N N N N N Rb Rb N N N N N N Rb Rb N N N N N N Rb Rb N N N N N N Rb Rb N N N N N N Rb Rb N N N N N N Rb Rb N N N N N N Rb Rb N N N N N N Rb Rb N N N N N N Rb Rb N N N N N N Rb Rb N N N N N N Rb Rb N N N N N N Rb Rb N N N N N N Rb Rb N N N N N N Rb Rb N N N Al Ti C Ti Al Ti C Ti Al Ti C Ti Al Ti C Ti Al Ti C Ti Al Ti C Ti Al Ti C Ti Al Ti C Ti Al Ti C Ti Al Ti C Ti Al Ti C Ti Al Ti C Ti Al Ti C Ti Al Ti C Ti Al Ti C Ti Al Ti C Ti Al Ti C Ti Al Ti C Ti Al Ti C Ti Al Ti C Ti Al Ti C Ti Al Ti C Ti Al Ti C Ti Al Ti C Ti Al Ti C Ti Al Ti C Ti Al Ti C Ti Al Ti C Ti Al Ti C Ti Al Ti C Ti", "substrate_atoms": 120, "positions_from_the_learned_potential_A": [[-3.11, 6.25, 6.73], [-3.95, 7.08, 6.73], [-8.53, 5.42, 6.73], [-6.25, 6.25, 8.26], [-3.12, 9.38, 8.26], [-6.25, 9.38, 10.16], [-3.13, 6.25, 10.09], [-7.08, 3.96, 10.17], [-5.42, 8.55, 10.15], [-10.21, 5.42, 10.1], [-2.3, 7.08, 10.09], [-3.13, 9.38, 12.01], [-6.26, 6.26, 12.01], [-3.13, 6.26, 13.85], [-6.26, 9.38, 13.85], [-3.96, 7.09, 13.85], [-8.55, 5.42, 13.85], [-0.84, 8.55, 13.85], [-5.42, 10.22, 13.85], [-6.26, 6.26, 15.69], [-3.13, 9.38, 15.69], [-6.26, 9.38, 17.53], [-3.13, 6.26, 17.53], [-7.09, 3.96, 17.53], [-5.42, 8.55, 17.53], [-10.22, 5.42, 17.53], [-2.29, 7.09, 17.53], [-3.13, 9.4, 19.36], [-6.26, 6.24, 19.35], [-3.09, 6.26, 21.24], [-6.25, 9.36, 21.28], [-3.93, 7.07, 21.19], [-8.56, 5.38, 21.43], [-0.83, 8.56, 21.38], [-5.44, 10.21, 21.38], [-6.2, 6.29, 23.06], [-3.18, 9.27, 23.05], [-3.4, 6.1, 24.63], [-10.16, 5.55, 25.34], [-2.21, 5.84, 25.32], [-9.37, 6.25, 6.73], [-10.2, 7.08, 6.73], [3.98, 5.42, 6.73], [-12.5, 6.25, 8.26], [-9.38, 9.38, 8.26], [0.01, 3.13, 10.16], [-9.38, 6.25, 10.09], [-7.08, 10.21, 10.17], [0.84, 2.29, 10.15], [2.3, 5.42, 10.1], [-8.55, 7.08, 10.09], [3.13, 3.13, 12.01], [0.0, 0.0, 12.01], [-9.38, 6.26, 13.85], [0.0, 3.13, 13.85], [-10.22, 7.09, 13.85], [3.96, 5.42, 13.85], [-7.09, 8.55, 13.85], [0.84, 3.96, 13.85], [0.0, 0.0, 15.69], [3.13, 3.13, 15.69], [0.0, 3.13, 17.53], [-9.38, 6.26, 17.53], [-7.09, 10.22, 17.53], [0.84, 2.29, 17.53], [2.29, 5.42, 17.53], [-8.55, 7.09, 17.53], [3.11, 3.12, 19.33], [6.24, 6.26, 19.37], [-9.41, 6.19, 21.34], [-0.0, 3.14, 21.36], [-10.26, 7.0, 21.24], [3.96, 5.41, 21.26], [-7.05, 8.51, 21.2], [0.83, 3.97, 21.33], [6.13, 6.24, 23.13], [-9.31, 9.25, 22.93], [-9.74, 6.92, 25.17], [3.42, 4.07, 25.52], [-8.33, 7.27, 25.34], [3.14, 6.25, 6.73], [2.31, 7.08, 6.73], [-2.28, 5.42, 6.73], [0.01, 6.25, 8.26], [-3.12, 3.13, 8.26], [-6.25, 3.13, 10.16], [3.13, 6.25, 10.09], [-0.83, 3.96, 10.17], [0.84, 8.55, 10.15], [-3.96, 5.42, 10.1], [3.96, 7.08, 10.09], [-3.13, 3.13, 12.01], [0.0, 6.26, 12.01], [3.13, 6.26, 13.85], [0.0, 9.38, 13.85], [2.29, 7.09, 13.85], [-2.29, 5.42, 13.85], [-0.84, 2.29, 13.85], [-5.42, 3.96, 13.85], [0.0, 6.26, 15.69], [-3.13, 3.13, 15.69], [0.0, 9.38, 17.53], [3.13, 6.26, 17.53], [-0.84, 3.96, 17.53], [0.84, 8.55, 17.53], [-3.96, 5.42, 17.53], [3.96, 7.09, 17.53], [-3.12, 3.13, 19.38], [0.01, 6.26, 19.36], [3.14, 6.26, 21.29], [-6.25, 3.14, 21.35], [2.32, 7.11, 21.31], [-2.25, 5.44, 21.29], [-0.83, 2.31, 21.39], [-5.42, 3.97, 21.32], [0.08, 6.3, 23.08], [-3.14, 3.2, 23.15], [2.52, 7.32, 25.31], [-4.39, 5.35, 25.27], [3.63, 6.88, 24.8], [1.34, 2.07, 38.07], [-11.58, 6.64, 35.82], [-9.91, 7.05, 34.65], [1.36, 2.05, 33.49], [-11.57, 6.63, 31.23], [1.36, 2.06, 28.98], [-9.9, 7.04, 27.93], [-11.46, 6.65, 26.66], [0.51, 4.99, 38.07], [0.1, 3.3, 35.82], [1.77, 3.72, 34.65], [0.52, 4.96, 33.49], [0.11, 3.29, 31.23], [0.53, 4.97, 28.95], [1.76, 3.72, 27.8], [0.08, 3.29, 26.71], [5.51, 6.24, 38.07], [-7.41, 10.81, 35.82], [-5.74, 11.22, 34.65], [5.53, 6.22, 33.49], [-7.4, 10.8, 31.23], [5.54, 6.22, 28.92], [-5.73, 11.24, 27.74], [-7.54, 10.79, 26.59], [-1.58, 2.9, 38.07], [-1.99, 1.22, 35.82], [-0.31, 1.63, 34.65], [-1.56, 2.88, 33.49], [-1.97, 1.21, 31.23], [-1.57, 2.88, 28.97], [-0.3, 1.64, 27.8], [-2.04, 1.28, 26.6], [-2.41, 5.82, 38.07], [-2.82, 4.14, 35.82], [-1.15, 4.55, 34.65], [-2.4, 5.8, 33.49], [-2.81, 4.13, 31.23], [-2.39, 5.81, 29.02], [-1.16, 4.56, 27.82], [-2.87, 4.24, 26.68], [3.43, 4.16, 38.07], [-9.49, 8.72, 35.82], [-7.82, 9.14, 34.65], [3.44, 4.13, 33.49], [-9.48, 8.71, 31.23], [3.43, 4.12, 28.97], [-7.84, 9.13, 27.78], [-9.46, 8.72, 26.55], [2.59, 7.07, 38.07], [2.18, 5.39, 35.82], [3.86, 5.8, 34.65], [2.61, 7.05, 33.49], [2.2, 5.38, 31.23], [2.61, 7.04, 28.99], [3.84, 5.82, 27.78], [2.29, 5.37, 26.51], [-4.5, 3.74, 38.07], [1.35, 8.31, 35.82], [-3.23, 2.46, 34.65], [-4.48, 3.71, 33.49], [1.36, 8.3, 31.23], [-4.49, 3.69, 29.0], [-3.26, 2.48, 27.84], [1.41, 8.2, 26.63], [-5.33, 6.66, 38.07], [-5.74, 4.97, 35.82], [-4.07, 5.38, 34.65], [-5.31, 6.63, 33.49], [-5.73, 4.96, 31.23], [-5.32, 6.68, 28.95], [-4.06, 5.4, 27.94], [-5.65, 4.95, 26.68], [-0.33, 7.91, 38.07], [-0.73, 6.22, 35.82], [0.94, 6.63, 34.65], [-0.31, 7.88, 33.49], [-0.72, 6.21, 31.23], [-0.31, 7.87, 28.97], [0.94, 6.62, 27.81], [-0.83, 6.2, 26.64], [-7.42, 4.57, 38.07], [-1.57, 9.14, 35.82], [-6.15, 3.3, 34.65], [-7.4, 4.55, 33.49], [-1.56, 9.13, 31.23], [-7.39, 4.55, 28.99], [-6.15, 3.28, 27.83], [-1.53, 9.14, 26.7], [-8.25, 7.49, 38.07], [-8.66, 5.81, 35.82], [-6.99, 6.22, 34.65], [-8.23, 7.47, 33.49], [-8.65, 5.79, 31.23], [-8.22, 7.48, 29.02], [-6.95, 6.22, 27.81], [-8.67, 5.83, 26.73], [-3.25, 8.74, 38.07], [-3.65, 7.06, 35.82], [-1.98, 7.47, 34.65], [-3.23, 8.72, 33.49], [-3.64, 7.04, 31.23], [-3.27, 8.7, 28.91], [-1.99, 7.47, 27.81], [-3.65, 6.99, 26.55], [-10.34, 5.41, 38.07], [-4.49, 9.98, 35.82], [-2.82, 10.39, 34.65], [-10.32, 5.38, 33.49], [-4.48, 9.96, 31.23], [-10.32, 5.35, 29.01], [-2.81, 10.36, 27.82], [-4.45, 10.14, 26.54], [-6.16, 9.58, 38.07], [-6.57, 7.89, 35.82], [-4.9, 8.3, 34.65], [-6.15, 9.55, 33.49], [-6.56, 7.88, 31.23], [-6.13, 9.55, 28.88], [-4.92, 8.32, 27.67], [-6.72, 7.85, 26.58]], "relaxed_positions_A": [[-3.11, 6.25, 6.73], [-3.95, 7.08, 6.73], [-8.53, 5.42, 6.73], [-6.25, 6.25, 8.26], [-3.12, 9.38, 8.26], [-6.25, 9.38, 10.16], [-3.13, 6.25, 10.09], [-7.08, 3.96, 10.17], [-5.42, 8.55, 10.15], [-10.21, 5.42, 10.1], [-2.3, 7.08, 10.09], [-3.13, 9.38, 12.01], [-6.26, 6.26, 12.01], [-3.13, 6.26, 13.85], [-6.26, 9.38, 13.85], [-3.96, 7.09, 13.85], [-8.55, 5.42, 13.85], [-0.84, 8.55, 13.85], [-5.42, 10.22, 13.85], [-6.26, 6.26, 15.69], [-3.13, 9.38, 15.69], [-6.26, 9.38, 17.53], [-3.13, 6.26, 17.53], [-7.09, 3.96, 17.53], [-5.42, 8.55, 17.53], [-10.22, 5.42, 17.53], [-2.29, 7.09, 17.53], [-3.13, 9.39, 19.38], [-6.27, 6.23, 19.38], [-3.1, 6.25, 21.18], [-6.24, 9.37, 21.21], [-3.94, 7.07, 21.13], [-8.56, 5.39, 21.31], [-0.83, 8.55, 21.24], [-5.42, 10.22, 21.27], [-6.19, 6.27, 23.07], [-3.15, 9.28, 23.07], [-3.39, 6.09, 24.62], [-10.18, 5.56, 25.34], [-2.22, 5.84, 25.32], [-9.37, 6.25, 6.73], [-10.2, 7.08, 6.73], [3.98, 5.42, 6.73], [-12.5, 6.25, 8.26], [-9.38, 9.38, 8.26], [0.01, 3.13, 10.16], [-9.38, 6.25, 10.09], [-7.08, 10.21, 10.17], [0.84, 2.29, 10.15], [2.3, 5.42, 10.1], [-8.55, 7.08, 10.09], [3.13, 3.13, 12.01], [0.0, 0.0, 12.01], [-9.38, 6.26, 13.85], [0.0, 3.13, 13.85], [-10.22, 7.09, 13.85], [3.96, 5.42, 13.85], [-7.09, 8.55, 13.85], [0.84, 3.96, 13.85], [0.0, 0.0, 15.69], [3.13, 3.13, 15.69], [0.0, 3.13, 17.53], [-9.38, 6.26, 17.53], [-7.09, 10.22, 17.53], [0.84, 2.29, 17.53], [2.29, 5.42, 17.53], [-8.55, 7.09, 17.53], [3.11, 3.11, 19.37], [6.24, 6.25, 19.4], [-9.41, 6.2, 21.25], [-0.0, 3.13, 21.26], [-10.26, 7.01, 21.19], [3.93, 5.4, 21.19], [-7.06, 8.53, 21.15], [0.83, 3.96, 21.26], [6.05, 6.26, 23.16], [-9.33, 9.22, 22.98], [-9.75, 6.96, 25.13], [3.44, 4.07, 25.52], [-8.34, 7.31, 25.35], [3.14, 6.25, 6.73], [2.31, 7.08, 6.73], [-2.28, 5.42, 6.73], [0.01, 6.25, 8.26], [-3.12, 3.13, 8.26], [-6.25, 3.13, 10.16], [3.13, 6.25, 10.09], [-0.83, 3.96, 10.17], [0.84, 8.55, 10.15], [-3.96, 5.42, 10.1], [3.96, 7.08, 10.09], [-3.13, 3.13, 12.01], [0.0, 6.26, 12.01], [3.13, 6.26, 13.85], [0.0, 9.38, 13.85], [2.29, 7.09, 13.85], [-2.29, 5.42, 13.85], [-0.84, 2.29, 13.85], [-5.42, 3.96, 13.85], [0.0, 6.26, 15.69], [-3.13, 3.13, 15.69], [0.0, 9.38, 17.53], [3.13, 6.26, 17.53], [-0.84, 3.96, 17.53], [0.84, 8.55, 17.53], [-3.96, 5.42, 17.53], [3.96, 7.09, 17.53], [-3.12, 3.13, 19.4], [0.01, 6.25, 19.39], [3.12, 6.26, 21.21], [-6.25, 3.12, 21.24], [2.31, 7.11, 21.23], [-2.26, 5.43, 21.22], [-0.84, 2.3, 21.26], [-5.42, 3.96, 21.23], [0.07, 6.29, 23.11], [-3.13, 3.22, 23.16], [2.54, 7.36, 25.29], [-4.4, 5.35, 25.23], [3.62, 6.85, 24.78], [1.37, 2.06, 38.1], [-11.55, 6.63, 35.85], [-9.88, 7.04, 34.68], [1.38, 2.03, 33.52], [-11.54, 6.61, 31.25], [1.37, 2.06, 28.98], [-9.89, 7.03, 27.92], [-11.44, 6.65, 26.63], [0.53, 4.98, 38.1], [0.12, 3.29, 35.85], [1.8, 3.7, 34.68], [0.55, 4.95, 33.52], [0.14, 3.28, 31.25], [0.55, 4.99, 28.94], [1.76, 3.73, 27.81], [0.09, 3.31, 26.68], [5.54, 6.23, 38.1], [-7.38, 10.8, 35.85], [-5.71, 11.21, 34.68], [5.55, 6.2, 33.52], [-7.37, 10.78, 31.25], [5.56, 6.22, 28.93], [-5.71, 11.24, 27.75], [-7.52, 10.79, 26.58], [-1.55, 2.89, 38.1], [-1.96, 1.21, 35.85], [-0.29, 1.62, 34.68], [-1.54, 2.87, 33.52], [-1.95, 1.19, 31.25], [-1.57, 2.88, 28.97], [-0.29, 1.65, 27.79], [-2.02, 1.29, 26.58], [-2.39, 5.81, 38.1], [-2.79, 4.12, 35.85], [-1.12, 4.54, 34.68], [-2.37, 5.79, 33.52], [-2.78, 4.11, 31.25], [-2.38, 5.82, 29.03], [-1.15, 4.56, 27.83], [-2.86, 4.26, 26.65], [3.45, 4.14, 38.1], [-9.47, 8.71, 35.85], [-7.8, 9.12, 34.68], [3.47, 4.12, 33.52], [-9.46, 8.7, 31.25], [3.44, 4.13, 28.98], [-7.82, 9.14, 27.8], [-9.46, 8.74, 26.54], [2.62, 7.06, 38.1], [2.21, 5.38, 35.85], [3.88, 5.79, 34.68], [2.63, 7.04, 33.52], [2.22, 5.36, 31.25], [2.62, 7.05, 28.97], [3.86, 5.81, 27.79], [2.3, 5.37, 26.5], [-4.47, 3.73, 38.1], [1.38, 8.29, 35.85], [-3.21, 2.45, 34.68], [-4.46, 3.7, 33.52], [1.39, 8.28, 31.25], [-4.48, 3.7, 28.99], [-3.25, 2.48, 27.83], [1.41, 8.22, 26.6], [-5.31, 6.64, 38.1], [-5.71, 4.96, 35.85], [-4.04, 5.37, 34.68], [-5.29, 6.62, 33.52], [-5.7, 4.95, 31.25], [-5.31, 6.68, 28.96], [-4.06, 5.41, 27.93], [-5.65, 4.96, 26.62], [-0.3, 7.9, 38.1], [-0.71, 6.21, 35.85], [0.96, 6.62, 34.68], [-0.29, 7.87, 33.52], [-0.7, 6.2, 31.25], [-0.3, 7.87, 28.98], [0.95, 6.63, 27.8], [-0.82, 6.21, 26.61], [-7.39, 4.56, 38.1], [-1.54, 9.13, 35.85], [-6.13, 3.29, 34.68], [-7.37, 4.53, 33.52], [-1.53, 9.12, 31.25], [-7.38, 4.56, 28.98], [-6.15, 3.28, 27.81], [-1.54, 9.14, 26.69], [-8.22, 7.48, 38.1], [-8.63, 5.79, 35.85], [-6.96, 6.2, 34.68], [-8.21, 7.45, 33.52], [-8.62, 5.78, 31.25], [-8.22, 7.48, 29.01], [-6.95, 6.23, 27.82], [-8.66, 5.82, 26.67], [-3.22, 8.73, 38.1], [-3.63, 7.04, 35.85], [-1.96, 7.46, 34.68], [-3.2, 8.7, 33.52], [-3.62, 7.03, 31.25], [-3.26, 8.7, 28.93], [-1.98, 7.47, 27.82], [-3.65, 7.01, 26.54], [-10.31, 5.39, 38.1], [-4.46, 9.96, 35.85], [-2.79, 10.37, 34.68], [-10.29, 5.37, 33.52], [-4.45, 9.95, 31.25], [-10.31, 5.35, 29.02], [-2.8, 10.36, 27.82], [-4.45, 10.12, 26.53], [-6.14, 9.56, 38.1], [-6.55, 7.88, 35.85], [-4.88, 8.29, 34.68], [-6.12, 9.54, 33.52], [-6.54, 7.87, 31.25], [-6.13, 9.56, 28.89], [-4.92, 8.32, 27.67], [-6.71, 7.86, 26.57]], "largest_force_eV_per_A": 0.064}, "notes_on_the_results": {"warnings": ["Alone, the slab of RbN₃ has states deep in its gap, as a face that isn't fully reconstructed does. Its bare levels, the dipole and the work may therefore be far from a real surface's, and so may the line-up where the crystals hardly bond.", "The joined cell has rearranged, moving an atom of N in RbN₃ by 1.9 Å, and another search could end elsewhere.", "The crystals have begun to react or mix, and the values include that. These atoms have lost at least half of their shortest bonds to their own crystal, and are bonded to the other: 1 N of RbN₃ (from N to Ti).", "Alone, the slab of RbN₃ has rearranged, moving an atom of N by 4.1 Å. Its bare levels are that slab's, and the work is measured against it."]}, "run_times": ["structure search with the learned potential PET-MAD and D3 (240 atoms): 761 s on 16 vCPUs (AMD EPYC).", "r²SCAN+rVV10 potentials and edges of a bulk crystal in our DFT code (8 atoms): 7 s on 16 vCPUs (AMD EPYC).", "HSE06 band edges of a bulk crystal in our DFT code (8 atoms): 7 s on 16 vCPUs (AMD EPYC).", "r²SCAN+rVV10 relaxation of a slab in our DFT code, 5 runs (120 to 240 atoms): 113 to 1,523 s each on 16 vCPUs (Intel Xeon).", "r²SCAN+rVV10 single point of a slab in our DFT code (240 atoms): 344 s on 60 vCPUs (Intel Xeon).", "r²SCAN+rVV10 single point of a slab in our DFT code, 2 runs (120 atoms): 61 to 185 s each on 16 vCPUs (Intel Xeon)."]}